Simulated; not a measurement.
{"material": "P2₁ HfZrO₄(001) [ferroelectric hafnia (100)] on Pm-3m Ca₃SnO(100)", "family": "junctions of semiconductors and insulators", "design": {"substrate": "Ca3SnO", "film": "HfZrO4 P2_1", "fit": 1}, "method": "One abrupt interface between two stoichiometric slabs in vacuum, at 0 K, with the film strained to the substrate. Indices are on the axes of each space group's standard setting. Each crystal was relaxed beforehand in r²SCAN+rVV10 in VASP. The learned potential PET-MAD ranked its faces and endings, and with D3 chose the arrangement, and but for magnetic metals and some other magnets set the film's thinning and inner displacements and each slab's far face, which DFT holds as they are. r²SCAN+rVV10 in our DFT code (PAW, 480 eV, dipole correction) relaxed up to 6 Å on each side of the interface, and the same atoms of each slab alone, for up to three pairs of endings. The values are those of the pair with the highest work of separation less the cost of its two cuts, which is the potential's less what the bare slabs gain in DFT. Band edges are those of the unstrained bulk crystals in HSE06, plus any spin–orbit shift from r²SCAN in VASP, lined up by the atoms' potentials in each slab's middle, and followed to the interface along any field there.", "check_against_measurements": {"summary": "The valence offsets were compared with published measurements on 103 pairs, whatever face was measured, and the conduction offsets on 40, many of them derived from measured gaps. They were 0.91 and 0.93 eV off (root mean square). Half of the valence offsets were within 0.38 eV, but 19 missed by over 1 eV, and the worst by 3.9 eV. Sorted afterwards, those with a face that is said to be made neutral by a partly filled plane, or with a warning of a field, did no better than predicting no change, and those with a gap of over 6 eV were about 1.2 eV off. The work and the dipole are unchecked. About a fifth of the library was added after this comparison: most of its magnets, ordered alloys and semimetals, every crystal of over 24 atoms, and those with Pr, Nd or a noble gas.", "properties": {"valence offset": {"bar": "missed, with a mean error in a change of 0.92 eV, against a bar of 0.35 and 1.76 for predicting no change", "least_change_taken_as_resolved": "0.95 eV"}, "conduction offset": {"bar": "missed, with a mean error in a change of 0.70 eV, against a bar of 0.35 and 1.42 for predicting no change", "least_change_taken_as_resolved": "0.95 eV"}}}, "warnings": ["Under this face, HfZrO₄'s ordered cell has planes with unlike shares of Hf and Zr, where a random alloy's are alike. So its bare levels and the values belong to this ordering and ending, and needn't be the alloy's.", "HfZrO₄ is a small ordered cell, which stands for a crystal whose mixed atoms are usually disordered. Its gap and band edges may differ from a random one's by a few tenths of an eV.", "Nothing tests how far the two crystals would react in time, or whether this interface could be grown. Other faces, endings or oxygen contents can give very different values."], "caution": "Some of these results are doubtful; see the notes after them.", "substrate": {"formula": "Ca3SnO", "space_group": "Pm-3m", "lattice_lengths_A": [4.809, 4.809, 4.809], "face": "(100)", "cells_in_the_ending": 2, "outer_planes_before_relaxing": "Ca₂O, Ca₂Sn₂ at 2.4 Å", "on_the_relaxed_bare_face": "each element's outermost atom lies at a depth of 0.0 Å for O, 0.0 Å for Ca and 2.1 Å for Sn", "hse06_gap_eV": 0.24, "r2scan_rvv10_gap_without_spin_orbit_coupling_eV": 0.12, "spin_orbit_coupling_included": true, "bare_ionisation_energy_eV": 1.55, "bare_electron_affinity_eV": 1.31}, "film": {"formula": "HfZrO4", "space_group": "P2_1", "lattice_lengths_A": [5.039, 5.06, 5.247], "face": "(001)", "cells_in_the_ending": 1, "outer_planes_before_relaxing": "O, O at 0.5 Å, Hf at 1.0 Å, Hf at 1.4 Å (the cut goes through a plane of O₂, and leaves it partly filled, with O)", "on_the_relaxed_bare_face": "each element's outermost atom lies at a depth of 0.0 Å for O, 0.9 Å for Hf and 3.7 Å for Zr", "note": "The lattice lengths are the unstrained crystal's, and the bare levels the strained film's.", "hse06_gap_eV": 5.72, "r2scan_rvv10_gap_without_spin_orbit_coupling_eV": 4.6, "spin_orbit_coupling_included": true, "bare_ionisation_energy_eV": 8.79, "bare_electron_affinity_eV": 3.07}, "fit": "2 cells of HfZrO₄(001) on 2 of Ca₃SnO(100), with [100] along [001], in 46.2 Å² and 146 atoms; the film is strained by −4.6% and −5.0% in the plane and +3.7% along its normal", "values": {"valence_offset_eV": -5.18, "conduction_offset_eV": 0.3, "work_of_separation_J_per_m2": 1.28, "shortest_distance_across_A": 2.09, "interface_dipole_eV": 2.06, "alignment": "straddling (type I), with the lower conduction edge in Ca₃SnO and the higher valence edge in Ca₃SnO"}, "standard_errors": {"work_of_separation_J_per_m2": 0.01, "valence_offset_eV": 0.2, "conduction_offset_eV": 0.2, "interface_dipole_eV": 0.12, "shortest_distance_across_A": 0.03}, "definitions": {"valence_offset_eV": "The film's valence edge less the substrate's.", "conduction_offset_eV": "The film's conduction edge less the substrate's.", "work_of_separation_J_per_m2": "The energy to part the interface into two relaxed slabs, with the film still strained.", "shortest_distance_across_A": "The shortest distance between an atom of the substrate and one of the film.", "interface_dipole_eV": "How far joining raises the film's levels against the substrate's, from where a common vacuum level puts them.", "standard_errors": "Rough allowances for tied endings, a field in a slab, charge in r²SCAN's bands or a semimetal's gap on the k-mesh. They aren't statistical, and leave out the method's own error."}, "search": ["the learned potential PET-MAD, with D3's dispersion, relaxed 32 placings of 2 pairs of endings, and has a work of separation of 1.62 J/m² for this one", "Ca₃SnO(100) is made neutral by a partly filled outer plane, and ends, before relaxing and in 2 cells of its face, in Ca₂O, Ca₂Sn₂ at 2.4 Å", "HfZrO₄ ends, before relaxing and in one cell of its face, in O, O at 0.5 Å, Hf at 1.0 Å, Hf at 1.4 Å (the cut goes through a plane of O₂, and leaves it partly filled, with O)", "HfZrO₄'s indices are on its ordered cell's axes, and its (001) is the (100) face of its parent ferroelectric hafnia", "HfZrO₄ is chiral, and the search may have laid it in either hand"], "other_endings": ["in the same DFT with HfZrO₄ ending in O, O at 0.5 Å, Zr at 1.1 Å, Zr at 1.4 Å (the cut goes through a plane of O₂, and leaves it partly filled, with O), which ranks 0.01 J/m² behind: valence offset −4.79 eV, conduction offset +0.69 eV, dipole +2.29 eV and work of separation 1.27 J/m², with a bare ionisation energy of 8.63 eV for HfZrO₄ and Zr–O nearest across (its joined cell's furthest atom, of O, moved 0.74 Å; less sure, for a field in a slab, next to no gap in the joined cell and a slab that may have changed form)", "another pair of endings ties with the first, in this ranking or in the potential's alone, so its values could have come first"], "bonding": "shortest distance across 2.09 Å (Hf–O, the film's atom first); contacts within 1.17 times their covalent radii and 0.7 Å of both atoms' shortest: Hf–O 2.2 per nm² at 2.09 Å, O–Ca 6.5 per nm² at 2.23–2.37 Å", "structure": {"cell_A": [[0.0, 4.809, 0.0], [-9.618, 0.0, 0.0], [0.0, 0.0, 60.48]], "symbols": "Ca Ca O Ca Sn Ca Sn Ca Ca O Ca Ca O Ca Sn Ca Sn Ca Ca O Ca Ca O Ca Sn Ca Sn Ca Ca O Ca Ca O Ca Sn Ca Sn Ca Ca O Ca Ca O Ca Sn Ca Sn Ca Ca O O O Zr Zr O O O O Hf Hf O O O O Zr Zr O O O O Hf Hf O O O O Zr Zr O O O O Hf Hf O O O O Zr Zr O O O O Hf Hf O O O O Zr Zr O O O O Hf Hf O O O O Zr Zr O O O O Hf Hf O O O O Zr Zr O O O O Hf Hf O O O O Zr Zr O O O O Hf Hf O O", "substrate_atoms": 50, "positions_from_the_learned_potential_A": [[-0.24, 2.4, 6.8], [-2.87, 4.8, 6.77], [-2.35, 2.41, 6.75], [-2.69, 2.4, 9.04], [-0.01, 0.0, 8.88], [-6.95, 2.4, 8.98], [-4.83, 4.81, 9.21], [-0.01, 2.41, 11.32], [-2.39, 0.0, 11.44], [-2.39, 2.4, 11.47], [-4.81, 2.41, 11.53], [-7.23, 0.0, 11.4], [-7.23, 2.4, 11.39], [-2.4, 2.4, 13.83], [0.0, 0.0, 13.83], [-7.21, 2.4, 13.83], [-4.81, 0.0, 13.83], [0.0, 2.4, 16.23], [-2.4, 0.0, 16.23], [-2.4, 2.4, 16.23], [-4.81, 2.4, 16.23], [-7.21, 0.0, 16.23], [-7.21, 2.4, 16.23], [-2.4, 2.4, 18.64], [0.0, 0.0, 18.64], [-7.21, 2.4, 18.64], [-4.81, 0.0, 18.64], [0.0, 2.4, 21.04], [-2.4, 0.0, 21.04], [-2.4, 2.4, 21.04], [-4.81, 2.4, 21.04], [-7.21, 0.0, 21.04], [-7.21, 2.4, 21.04], [-2.4, 2.4, 23.45], [0.0, 0.0, 23.45], [-7.21, 2.4, 23.45], [-4.81, 0.0, 23.45], [-9.61, 2.41, 25.77], [-2.43, 0.0, 25.89], [-2.41, 2.4, 25.89], [-4.81, 2.39, 25.98], [-7.18, 0.0, 25.85], [-7.2, 2.4, 25.82], [-2.18, 2.42, 28.29], [-9.61, 0.02, 28.07], [-7.41, 2.41, 28.29], [-4.84, 4.76, 28.3], [-4.96, 2.2, 30.61], [-7.64, 4.78, 30.6], [-7.17, 2.48, 30.77], [-6.21, 3.6, 53.73], [-3.51, 1.29, 53.52], [-4.96, 2.44, 52.75], [-2.5, 4.74, 52.48], [-5.67, 0.89, 51.83], [-3.77, 3.43, 51.46], [-6.18, 3.4, 51.03], [-3.2, 0.86, 50.58], [-4.97, 4.72, 50.04], [-2.55, 2.5, 49.66], [-5.54, 1.59, 49.16], [-3.79, 3.83, 48.61], [-6.19, 3.86, 48.39], [-3.05, 1.64, 47.77], [-5.0, 2.49, 47.31], [-2.59, 4.69, 46.92], [-5.47, 0.75, 46.45], [-3.8, 3.34, 45.8], [-6.21, 3.34, 45.68], [-3.09, 0.76, 45.04], [-4.98, 4.68, 44.59], [-2.58, 2.49, 44.2], [-5.48, 1.62, 43.74], [-3.8, 3.85, 43.11], [-6.2, 3.85, 42.99], [-3.05, 1.64, 42.33], [-5.0, 2.49, 41.87], [-2.59, 4.69, 41.48], [-5.47, 0.75, 41.01], [-3.8, 3.34, 40.36], [-6.21, 3.34, 40.24], [-3.09, 0.76, 39.6], [-4.98, 4.68, 39.14], [-2.58, 2.5, 38.76], [-5.48, 1.62, 38.3], [-3.81, 3.81, 37.65], [-6.19, 3.83, 37.42], [-3.16, 1.57, 36.9], [-5.01, 2.4, 36.44], [-2.64, 4.66, 36.06], [-5.52, 0.72, 35.39], [-3.85, 3.29, 34.99], [-6.28, 3.28, 34.24], [-3.22, 0.72, 34.1], [-4.92, 4.59, 33.58], [-2.51, 2.38, 33.43], [-5.98, 0.89, 32.33], [-3.86, 3.31, 32.29], [-1.4, 3.6, 53.73], [-8.32, 1.29, 53.52], [-0.15, 2.44, 52.75], [-7.31, 4.74, 52.48], [-0.87, 0.89, 51.83], [-8.58, 3.43, 51.46], [-1.37, 3.4, 51.03], [-8.01, 0.86, 50.58], [-0.16, 4.72, 50.04], [-7.36, 2.5, 49.66], [-0.73, 1.59, 49.16], [-8.6, 3.83, 48.61], [-1.38, 3.86, 48.39], [-7.86, 1.64, 47.77], [-0.19, 2.49, 47.31], [-7.4, 4.69, 46.92], [-0.66, 0.75, 46.45], [-8.61, 3.34, 45.8], [-1.4, 3.34, 45.68], [-7.9, 0.76, 45.04], [-0.18, 4.68, 44.59], [-7.39, 2.49, 44.2], [-0.68, 1.62, 43.74], [-8.6, 3.85, 43.11], [-1.39, 3.85, 42.99], [-7.86, 1.64, 42.33], [-0.19, 2.49, 41.87], [-7.4, 4.69, 41.48], [-0.66, 0.75, 41.01], [-8.61, 3.34, 40.36], [-1.4, 3.34, 40.24], [-7.9, 0.76, 39.6], [-0.18, 4.68, 39.14], [-7.39, 2.5, 38.76], [-0.68, 1.62, 38.3], [-8.59, 3.86, 37.67], [-1.4, 3.84, 37.47], [-7.87, 1.63, 36.85], [-0.14, 2.53, 36.43], [-7.38, 4.73, 35.99], [-0.88, 0.92, 35.49], [-8.65, 3.53, 35.03], [-1.4, 3.46, 34.66], [-8.1, 1.03, 34.14], [-0.14, 0.03, 33.72], [-7.46, 2.41, 32.9], [-1.02, 1.42, 32.55], [-8.75, 3.84, 32.33]], "relaxed_positions_A": [[-0.24, 2.4, 6.8], [-2.87, 4.8, 6.77], [-2.35, 2.41, 6.75], [-2.69, 2.4, 9.04], [-0.01, 0.0, 8.88], [-6.95, 2.4, 8.98], [-4.83, 4.81, 9.21], [-0.01, 2.41, 11.32], [-2.39, 0.0, 11.44], [-2.39, 2.4, 11.47], [-4.81, 2.41, 11.53], [-7.23, 0.0, 11.4], [-7.23, 2.4, 11.39], [-2.4, 2.4, 13.83], [0.0, 0.0, 13.83], [-7.21, 2.4, 13.83], [-4.81, 0.0, 13.83], [0.0, 2.4, 16.23], [-2.4, 0.0, 16.23], [-2.4, 2.4, 16.23], [-4.81, 2.4, 16.23], [-7.21, 0.0, 16.23], [-7.21, 2.4, 16.23], [-2.4, 2.4, 18.64], [0.0, 0.0, 18.64], [-7.21, 2.4, 18.64], [-4.81, 0.0, 18.64], [0.0, 2.4, 21.04], [-2.4, 0.0, 21.04], [-2.4, 2.4, 21.04], [-4.81, 2.4, 21.04], [-7.21, 0.0, 21.04], [-7.21, 2.4, 21.04], [-2.4, 2.4, 23.45], [0.0, 0.0, 23.45], [-7.21, 2.4, 23.45], [-4.81, 0.0, 23.45], [-9.63, 2.39, 25.75], [-2.44, -0.01, 25.87], [-2.42, 2.39, 25.87], [-4.81, 2.38, 25.96], [-7.19, -0.02, 25.83], [-7.21, 2.39, 25.82], [-2.17, 2.39, 28.28], [-9.64, -0.02, 27.99], [-7.44, 2.37, 28.23], [-4.85, 4.76, 28.34], [-4.97, 2.28, 30.55], [-7.72, 4.75, 30.45], [-7.26, 2.36, 30.75], [-6.23, 3.67, 53.69], [-3.53, 1.35, 53.48], [-4.98, 2.51, 52.71], [-2.51, 4.8, 52.45], [-5.69, 0.95, 51.8], [-3.79, 3.5, 51.43], [-6.19, 3.47, 50.99], [-3.22, 0.93, 50.54], [-4.98, 4.78, 50.0], [-2.57, 2.57, 49.63], [-5.55, 1.66, 49.12], [-3.81, 3.9, 48.57], [-6.21, 3.93, 48.36], [-3.07, 1.71, 47.74], [-5.01, 2.56, 47.27], [-2.61, 4.76, 46.89], [-5.49, 0.82, 46.42], [-3.82, 3.4, 45.76], [-6.22, 3.41, 45.65], [-3.1, 0.83, 45.01], [-5.0, 4.75, 44.55], [-2.59, 2.56, 44.17], [-5.5, 1.68, 43.71], [-3.81, 3.91, 43.07], [-6.22, 3.92, 42.95], [-3.07, 1.71, 42.29], [-5.01, 2.56, 41.83], [-2.61, 4.76, 41.44], [-5.49, 0.82, 40.97], [-3.82, 3.41, 40.32], [-6.22, 3.41, 40.21], [-3.1, 0.83, 39.57], [-5.0, 4.75, 39.11], [-2.59, 2.56, 38.72], [-5.5, 1.69, 38.27], [-3.82, 3.89, 37.64], [-6.21, 3.91, 37.45], [-3.16, 1.65, 36.89], [-5.04, 2.49, 36.38], [-2.65, 4.76, 36.01], [-5.43, 0.74, 35.44], [-3.8, 3.31, 34.98], [-6.29, 3.35, 34.38], [-3.19, 0.75, 34.04], [-4.9, 4.57, 33.54], [-2.48, 2.42, 33.4], [-5.78, 1.15, 32.47], [-3.8, 3.37, 32.27], [-1.42, 3.67, 53.69], [-8.34, 1.35, 53.48], [-0.17, 2.51, 52.71], [-7.32, 4.8, 52.45], [-0.88, 0.95, 51.8], [-8.6, 3.5, 51.43], [-1.39, 3.47, 50.99], [-8.03, 0.93, 50.54], [-0.18, 4.78, 50.0], [-7.38, 2.57, 49.63], [-0.74, 1.66, 49.12], [-8.61, 3.9, 48.57], [-1.4, 3.93, 48.36], [-7.88, 1.71, 47.74], [-0.2, 2.56, 47.27], [-7.42, 4.76, 46.89], [-0.68, 0.82, 46.42], [-8.63, 3.4, 45.76], [-1.41, 3.41, 45.65], [-7.91, 0.83, 45.01], [-0.19, 4.75, 44.55], [-7.4, 2.56, 44.17], [-0.69, 1.68, 43.71], [-8.62, 3.91, 43.07], [-1.41, 3.92, 42.95], [-7.88, 1.71, 42.29], [-0.2, 2.56, 41.83], [-7.42, 4.76, 41.44], [-0.68, 0.82, 40.97], [-8.63, 3.41, 40.32], [-1.41, 3.41, 40.21], [-7.91, 0.83, 39.57], [-0.19, 4.75, 39.11], [-7.4, 2.56, 38.72], [-0.69, 1.69, 38.27], [-8.6, 3.93, 37.68], [-1.41, 3.92, 37.45], [-7.86, 1.71, 36.84], [-0.15, 2.61, 36.38], [-7.33, 4.81, 35.95], [-0.89, 1.0, 35.48], [-8.65, 3.65, 35.07], [-1.38, 3.54, 34.63], [-8.06, 1.15, 34.19], [-0.09, 0.11, 33.7], [-7.38, 2.44, 32.84], [-0.91, 1.55, 32.58], [-8.58, 4.0, 32.36]], "largest_force_eV_per_A": 0.076}, "notes_on_the_results": {"warnings": ["Ca₃SnO's bare levels, and so the dipole, are those of its partly filled plane, and may be far from a real surface's. So may the line-up, where the crystals hardly bond.", "r²SCAN all but closes Ca₃SnO's gap, so its edges are less sure.", "In the slab of HfZrO₄, the elements' potentials have shifted from the bulk's by amounts that differ by 0.39 eV, and their mean places its edges.", "HfZrO₄'s bare levels, and so the dipole, are those of its partly filled plane, and may be far from a real surface's. So may the line-up, where the crystals hardly bond.", "In the joined cell, through much of the slab of HfZrO₄, some distances between neighbours have changed by about 0.3 Å beyond any strain, so it may no longer have the structure that is named."]}, "run_times": ["structure search with the learned potential PET-MAD and D3 (146 atoms): 279 s on 16 vCPUs (AMD EPYC).", "r²SCAN+rVV10 potentials and edges of a bulk crystal in our DFT code, 2 runs (5 to 12 atoms): 4 to 9 s each on 16 vCPUs (AMD EPYC).", "HSE06 band edges of a bulk crystal in our DFT code, 2 runs (5 to 12 atoms): 8 to 15 s each on 16 vCPUs (AMD EPYC, Intel Xeon).", "r²SCAN+rVV10 relaxation of a slab in our DFT code, 5 runs (50 to 146 atoms): 48 to 1,832 s each on 16 vCPUs (AMD EPYC, Intel Xeon).", "r²SCAN+rVV10 single point of a slab in our DFT code, 5 runs (50 to 146 atoms): 33 to 238 s each on 16 vCPUs (AMD EPYC, Intel Xeon)."]}